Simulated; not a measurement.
{"series": "Single impacts of Ar at 50 eV on a rearranged form of amorphous Si₃N₄ with F and NH, at 30° from the normal", "what_changes": "the aim, and with it the azimuth", "about": "These values are gathered from the members' own records, and the series may have further members that aren't given here. A pair of members is compared in the methods that have both. The methods disagree on it if two put it in opposite orders, each by more than any stated margin, and it's otherwise too close to tell if one is within that margin. Signs are counted likewise. A percentage is null where the mean size is within the margin. Agreement between methods doesn't show that they're right.", "quantities": [{"quantity": "the share of its energy that the projectile takes away, in %", "methods_and_checks": ["Each value is from one trajectory of a neutral atom into a slab at rest, by Born–Oppenheimer dynamics in VASP in the functional that is named. It hasn't been checked against measurements. The periodic cells are small, which can change what leaves and the damage. Such cells were tested against much larger ones with Ar, on a learned potential. Where either cell lost an atom off its top, both lost as many in about 70%. The counts of broken bonds differed by 28% of their mean. Bonds are judged by distance."], "members": [{"member": "point 1 of an evenly scattered sequence", "note": "In r²SCAN: The Ar is reflected, and keeps 2.43 eV (4.9% of its energy). Nothing else leaves within 315 fs. The impact reaches the slab's back, so the slab wasn't relaxed. Its own record lists a doubt.", "r²SCAN": 4.9}, {"member": "point 2 of an evenly scattered sequence", "note": "In r²SCAN: The Ar hasn't left by the end, when it's 1.9 Å beneath the host's top, with 0.2 eV of kinetic energy. Nothing leaves within 539 fs. The impact reaches the slab's back, so the slab wasn't relaxed. Its own record lists a doubt.", "r²SCAN": 0.0, "PBEsol": 4.3, "RPBE": 4.7}]}, {"quantity": "the projectile's greatest depth beneath the host's highest atom, in Å", "methods_and_checks": ["Each value is from one trajectory of a neutral atom into a slab at rest, by Born–Oppenheimer dynamics in VASP in the functional that is named. It hasn't been checked against measurements."], "members": [{"member": "point 1 of an evenly scattered sequence", "note": "Its own record lists a doubt.", "r²SCAN": 0.38}, {"member": "point 2 of an evenly scattered sequence", "note": "Its own record lists a doubt.", "r²SCAN": 2.26, "PBEsol": 3.64, "RPBE": 3.16}]}, {"quantity": "the greatest kinetic energy of any of the slab's atoms, in eV", "methods_and_checks": ["Each value is from one trajectory of a neutral atom into a slab at rest, by Born–Oppenheimer dynamics in VASP in the functional that is named. It hasn't been checked against measurements."], "members": [{"member": "point 1 of an evenly scattered sequence", "note": "Its own record lists a doubt.", "r²SCAN": 18.34}, {"member": "point 2 of an evenly scattered sequence", "note": "Its own record lists a doubt.", "r²SCAN": 13.44, "PBEsol": 13.62, "RPBE": 13.91}]}, {"quantity": "the potential energy at the step with the greatest force on the projectile, in eV", "methods_and_checks": ["Single points in VASP on structures from one r²SCAN trajectory for each member, counted from the slab at rest and the projectile far away. All the methods share those structures, and what an impact leaves is partly chance, so their agreement doesn't make a jump between members a trend. No such energy has been checked against a measurement."], "members": [{"member": "point 1 of an evenly scattered sequence", "note": "Its own record lists a doubt.", "r²SCAN": 13.98, "r²SCAN+rVV10": 13.81, "PBEsol": 13.12, "RPBE": 14.24}, {"member": "point 2 of an evenly scattered sequence", "note": "Its own record lists a doubt.", "r²SCAN": 21.95, "r²SCAN+rVV10": 21.72, "PBEsol": 20.64, "RPBE": 22.41}], "agreement": {"margin": 0.2, "all methods": {"on_each_member's_sign": {"agree": 2, "disagree": 0}, "on_each_pair's_order": {"agree": 1, "disagree": 0}}, "r²SCAN+rVV10 against r²SCAN": {"on_each_member's_sign": {"agree": 2, "disagree": 0}, "on_each_pair's_order": {"agree": 1, "disagree": 0}, "mean_difference": -0.2, "mean_absolute_difference_as_percent_of_the_mean_size": 1.1, "mean_absolute_difference_in_changes_between_members_as_percent_of_their_mean_size": 0.8}, "PBEsol against r²SCAN": {"on_each_member's_sign": {"agree": 2, "disagree": 0}, "on_each_pair's_order": {"agree": 1, "disagree": 0}, "mean_difference": -1.08, "mean_absolute_difference_as_percent_of_the_mean_size": 6.0, "mean_absolute_difference_in_changes_between_members_as_percent_of_their_mean_size": 5.6}, "RPBE against r²SCAN": {"on_each_member's_sign": {"agree": 2, "disagree": 0}, "on_each_pair's_order": {"agree": 1, "disagree": 0}, "mean_difference": 0.36, "mean_absolute_difference_as_percent_of_the_mean_size": 2.0, "mean_absolute_difference_in_changes_between_members_as_percent_of_their_mean_size": 2.5}}}]}